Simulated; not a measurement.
{"material": "Ia-3 Dy₂O₃(110) on P-4m2 InGaSb₂(112) [zincblende (110)]", "family": "junctions of semiconductors and insulators", "design": {"substrate": "InGaSb2", "film": "Dy2O3", "fit": 1}, "method": "One abrupt interface between two stoichiometric slabs in vacuum, at 0 K, with the film strained to the substrate. Indices are on the axes of each space group's standard setting. Each crystal was relaxed beforehand in r²SCAN+rVV10 in VASP. The learned potential PET-MAD ranked its faces and endings, and with D3 chose the arrangement, and but for magnetic metals and some other magnets set the film's thinning and inner displacements and each slab's far face, which DFT holds as they are. r²SCAN+rVV10 in our DFT code (PAW, 480 eV, dipole correction) relaxed up to 6 Å on each side of the interface, and the same atoms of each slab alone, for up to three pairs of endings. The values are those of the pair with the highest work of separation less the cost of its two cuts, which is the potential's less what the bare slabs gain in DFT. Band edges are those of the unstrained bulk crystals in HSE06, plus any spin–orbit shift from r²SCAN in VASP, lined up by the atoms' potentials in each slab's middle, and followed to the interface along any field there.", "check_against_measurements": {"summary": "The valence offsets were compared with published measurements on 103 pairs, whatever face was measured, and the conduction offsets on 40, many of them derived from measured gaps. They were 0.91 and 0.93 eV off (root mean square). Half of the valence offsets were within 0.38 eV, but 19 missed by over 1 eV, and the worst by 3.9 eV. Sorted afterwards, those with a face that is said to be made neutral by a partly filled plane, or with a warning of a field, did no better than predicting no change, and those with a gap of over 6 eV were about 1.2 eV off. The work and the dipole are unchecked. About a fifth of the library was added after this comparison: most of its magnets, ordered alloys and semimetals, every crystal of over 24 atoms, and those with Pr, Nd or a noble gas.", "properties": {"valence offset": {"bar": "missed, with a mean error in a change of 0.92 eV, against a bar of 0.35 and 1.76 for predicting no change", "least_change_taken_as_resolved": "0.95 eV"}, "conduction offset": {"bar": "missed, with a mean error in a change of 0.70 eV, against a bar of 0.35 and 1.42 for predicting no change", "least_change_taken_as_resolved": "0.95 eV"}}}, "known_limit": "Where our DFT code holds a lanthanide's 4f shell in the core, it uses pslibrary's PAW files with an added f projector. That projector was set by agreement with VASP, so a repeat in VASP isn't wholly independent.", "warnings": ["The 4f electrons of Dy are held in the core, as for a trivalent atom, by pslibrary's PAW files with an added f projector that was set by agreement with VASP.", "InGaSb₂ is a small ordered cell, which stands for a crystal whose mixed atoms are usually disordered. Its gap and band edges may differ from a random one's by a few tenths of an eV.", "Only those faces of Dy₂O₃ that have small cells were tried, so it may have one of lower energy.", "Nothing tests how far the two crystals would react in time, or whether this interface could be grown. Other faces, endings or oxygen contents can give very different values."], "caution": "Some of these results are doubtful; see the notes after them.", "substrate": {"formula": "InGaSb2", "space_group": "P-4m2", "lattice_lengths_A": [4.445, 4.445, 6.388], "face": "(112)", "cells_in_the_ending": 1, "outer_planes_before_relaxing": "InGaSb₂, InGaSb₂ at 2.3 Å", "on_the_relaxed_bare_face": "each element's outermost atom lies at a depth of 0.0 Å for Sb, 0.8 Å for In and 0.9 Å for Ga", "hse06_gap_eV": 0.11, "r2scan_rvv10_gap_without_spin_orbit_coupling_eV": 0.06, "spin_orbit_coupling_included": true, "bare_ionisation_energy_eV": 4.49, "bare_electron_affinity_eV": 4.38}, "film": {"formula": "Dy2O3", "space_group": "Ia-3", "lattice_lengths_A": [10.57, 10.57, 10.57], "face": "(110)", "cells_in_the_ending": 1, "outer_planes_before_relaxing": "Dy₃O₃, DyO₃ at 0.4 Å, DyO₃ at 1.9 Å, Dy₃O₂ at 2.2 Å", "on_the_relaxed_bare_face": "each element's outermost atom lies at a depth of 0.0 Å for O and 0.1 Å for Dy", "note": "The lattice lengths are the unstrained crystal's, and the bare levels the strained film's.", "hse06_gap_eV": 5.49, "r2scan_rvv10_gap_without_spin_orbit_coupling_eV": 4.43, "spin_orbit_coupling_included": true, "bare_ionisation_energy_eV": 5.95, "bare_electron_affinity_eV": 0.46}, "fit": "2 cells of Dy₂O₃(110) on 3 of InGaSb₂(112), with [001] along [20-1], in 169.0 Å² and 320 atoms; the film is strained by +3.9% and +3.0% in the plane and −2.5% along its normal", "values": {"valence_offset_eV": -2.79, "conduction_offset_eV": 2.59, "work_of_separation_J_per_m2": 0.55, "shortest_distance_across_A": 1.88, "interface_dipole_eV": -1.33, "alignment": "straddling (type I), with the lower conduction edge in InGaSb₂ and the higher valence edge in InGaSb₂"}, "standard_errors": {"work_of_separation_J_per_m2": 0.01, "valence_offset_eV": 0.08, "conduction_offset_eV": 0.08}, "definitions": {"valence_offset_eV": "The film's valence edge less the substrate's.", "conduction_offset_eV": "The film's conduction edge less the substrate's.", "work_of_separation_J_per_m2": "The energy to part the interface into two relaxed slabs, with the film still strained.", "shortest_distance_across_A": "The shortest distance between an atom of the substrate and one of the film.", "interface_dipole_eV": "How far joining raises the film's levels against the substrate's, from where a common vacuum level puts them.", "standard_errors": "Rough allowances for tied endings, a field in a slab, charge in r²SCAN's bands or a semimetal's gap on the k-mesh. They aren't statistical, and leave out the method's own error."}, "search": ["the learned potential PET-MAD, with D3's dispersion, relaxed 32 placings of 2 pairs of endings, and has a work of separation of 0.57 J/m² for this one", "InGaSb₂ ends, before relaxing and in one cell of its face, in InGaSb₂, InGaSb₂ at 2.3 Å", "Dy₂O₃ ends, before relaxing and in one cell of its face, in Dy₃O₃, DyO₃ at 0.4 Å, DyO₃ at 1.9 Å, Dy₃O₂ at 2.2 Å", "InGaSb₂'s indices are on its ordered cell's axes, and its (112) is the (110) face of its parent zincblende", "the potential has no spin, and was given Y in place of Dy"], "other_endings": ["in the same DFT with Dy₂O₃ ending in DyO₃, Dy₃O₂ at 0.4 Å, O at 0.6 Å, Dy₃O₃ at 2.1 Å, which ranks 0.03 J/m² behind: valence offset −2.95 eV, conduction offset +2.43 eV, dipole −1.32 eV and work of separation 0.52 J/m², with a bare ionisation energy of 6.12 eV for Dy₂O₃ and O–Ga nearest across (its joined cell's furthest atom, of Ga, moved 0.93 Å)", "another pair of endings ties with the first, in this ranking or in the potential's alone, so its values could have come first"], "bonding": "shortest distance across 1.88 Å (O–Ga, the film's atom first); contacts within 1.17 times their covalent radii and 0.7 Å of both atoms' shortest: O–Ga 0.6 per nm² at 1.88 Å, O–In 1.2 per nm² at 2.18–2.26 Å, Dy–Sb 6.5 per nm² at 3.09–3.79 Å, Dy–In 0.6 per nm² at 3.33 Å, Dy–Ga 0.6 per nm² at 3.53 Å", "structure": {"cell_A": [[6.286, 8.962, 0.0], [-12.571, 8.962, 0.0], [0.0, 0.0, 53.76]], "symbols": "Sb In Ga Sb Sb In Ga Sb Sb In Ga Sb Sb In Ga Sb Sb In Ga Sb Sb In Ga Sb Sb In Ga Sb Sb In Ga Sb Sb In Ga Sb Sb In Ga Sb Sb In Ga Sb Sb In Ga Sb Sb In Ga Sb Sb In Ga Sb Sb In Ga Sb Sb In Ga Sb Sb In Ga Sb Sb In Ga Sb Sb In Ga Sb Sb In Ga Sb Sb In Ga Sb Sb In Ga Sb Sb In Ga Sb Sb In Ga Sb Sb In Ga Sb Sb In Ga Sb Sb In Ga Sb Sb In Ga Sb Sb In Ga Sb Sb In Ga Sb O Dy O O Dy Dy O O Dy O Dy O O O Dy Dy O O O Dy O Dy O O Dy Dy O O Dy O Dy O O O Dy Dy O O O Dy O Dy O O Dy Dy O O Dy O Dy O O O Dy Dy O O O Dy O Dy O O Dy Dy O O Dy O Dy O O O Dy Dy O O O Dy O Dy O O Dy Dy O O Dy O Dy O O O Dy Dy O O O Dy O Dy O O Dy Dy O O Dy O Dy O O O Dy Dy O O O Dy O Dy O O Dy Dy O O Dy O Dy O O O Dy Dy O O O Dy O Dy O O Dy Dy O O Dy O Dy O O O Dy Dy O O O Dy O Dy O O Dy Dy O O Dy O Dy O O O Dy Dy O O O Dy O Dy O O Dy Dy O O Dy O Dy O O O Dy Dy O O O Dy", "substrate_atoms": 120, "positions_from_the_learned_potential_A": [[-11.08, 8.56, 7.02], [-3.61, 10.96, 7.86], [-3.58, 15.37, 7.93], [-5.01, 13.28, 7.17], [-7.8, 6.37, 9.55], [-6.2, 17.65, 9.5], [-6.25, 13.16, 9.54], [-1.53, 11.01, 9.71], [-4.71, 13.11, 11.76], [-3.14, 15.43, 11.84], [-3.14, 10.95, 11.84], [-11.0, 8.79, 11.91], [-1.57, 10.91, 14.0], [-6.29, 13.23, 14.08], [-6.29, 17.71, 14.08], [-7.86, 6.58, 14.15], [-11.0, 8.7, 16.24], [-3.14, 11.02, 16.32], [-3.14, 15.5, 16.32], [-4.71, 13.34, 16.39], [-7.86, 6.5, 18.48], [-6.29, 17.78, 18.56], [-6.29, 13.3, 18.56], [-1.57, 11.14, 18.63], [-4.71, 13.26, 20.72], [-3.14, 15.57, 20.8], [-3.14, 11.09, 20.8], [-11.0, 8.93, 20.87], [-1.58, 11.05, 22.97], [-6.27, 13.29, 23.02], [-6.25, 17.88, 23.07], [-7.79, 6.67, 23.06], [-10.97, 8.76, 25.25], [-3.14, 11.05, 25.32], [-3.1, 15.6, 25.16], [-4.68, 13.42, 25.34], [-8.22, 6.57, 27.47], [-6.71, 9.01, 27.64], [-6.8, 13.46, 26.9], [-1.61, 11.14, 27.7], [1.5, 8.56, 7.02], [-9.89, 10.96, 7.86], [2.7, 6.4, 7.93], [1.28, 4.32, 7.17], [-7.8, 15.33, 9.55], [0.08, 8.69, 9.5], [0.04, 4.2, 9.54], [-7.81, 11.01, 9.71], [1.57, 4.15, 11.76], [3.14, 6.47, 11.84], [-9.43, 10.95, 11.84], [1.57, 8.79, 11.91], [-7.86, 10.91, 14.0], [0.0, 4.26, 14.08], [-0.0, 8.74, 14.08], [-7.86, 15.54, 14.15], [1.57, 8.7, 16.24], [-9.43, 11.02, 16.32], [3.14, 6.54, 16.32], [1.57, 4.38, 16.39], [-7.86, 15.46, 18.48], [-0.0, 8.82, 18.56], [0.0, 4.34, 18.56], [-7.86, 11.14, 18.63], [1.57, 4.29, 20.72], [3.14, 6.61, 20.8], [-9.43, 11.09, 20.8], [1.57, 8.93, 20.87], [-7.85, 10.99, 22.94], [-0.05, 4.42, 23.0], [-0.07, 8.86, 22.96], [-7.73, 15.68, 22.99], [1.65, 8.79, 25.01], [-9.41, 11.08, 25.27], [3.36, 6.72, 25.13], [1.78, 4.58, 25.13], [4.48, 6.7, 27.52], [-6.16, 17.72, 27.69], [-0.19, 4.54, 26.78], [-8.16, 11.39, 27.74], [-4.79, 8.56, 7.02], [2.68, 10.96, 7.86], [-3.58, 6.4, 7.93], [-5.01, 4.32, 7.17], [-1.52, 6.37, 9.55], [-6.2, 8.69, 9.5], [0.04, 13.16, 9.54], [-1.53, 2.04, 9.71], [-4.71, 4.15, 11.76], [-3.14, 6.47, 11.84], [3.14, 10.95, 11.84], [-4.71, 8.79, 11.91], [-1.57, 1.94, 14.0], [0.0, 13.23, 14.08], [-6.29, 8.74, 14.08], [-1.57, 6.58, 14.15], [-4.71, 8.7, 16.24], [3.14, 11.02, 16.32], [-3.14, 6.54, 16.32], [-4.71, 4.38, 16.39], [-1.57, 6.5, 18.48], [-6.29, 8.82, 18.56], [0.0, 13.3, 18.56], [-1.57, 2.17, 18.63], [-4.71, 4.29, 20.72], [-3.14, 6.61, 20.8], [3.14, 11.09, 20.8], [-4.71, 8.93, 20.87], [-1.61, 2.09, 22.96], [0.09, 13.32, 23.14], [-6.24, 8.86, 23.11], [-1.66, 6.72, 23.18], [-4.8, 8.79, 25.43], [3.06, 11.21, 25.26], [-3.19, 6.65, 25.43], [-4.8, 4.53, 25.61], [-1.73, 6.44, 27.71], [-0.45, 8.76, 26.77], [-0.22, 13.41, 27.8], [-1.25, 2.23, 27.19], [-7.45, 12.55, 46.74], [0.03, 5.5, 46.53], [2.2, 5.74, 46.67], [4.73, 9.77, 46.49], [-9.62, 12.53, 46.36], [-6.55, 16.97, 46.35], [-5.33, 15.05, 46.44], [0.34, 10.36, 46.15], [-6.8, 10.53, 46.21], [0.55, 3.48, 46.15], [-6.68, 13.79, 45.08], [-11.75, 9.1, 44.89], [0.33, 6.72, 44.8], [-7.6, 15.98, 44.79], [2.68, 6.63, 44.7], [-3.64, 11.03, 44.8], [2.3, 8.89, 44.58], [-8.95, 13.41, 44.49], [-5.87, 11.66, 44.55], [-0.02, 9.01, 44.49], [-2.77, 12.49, 43.17], [-6.3, 16.82, 43.04], [-5.69, 14.53, 43.1], [-8.87, 10.58, 42.93], [-6.55, 10.24, 42.85], [-0.27, 5.75, 42.83], [-1.08, 0.94, 42.78], [2.01, 5.95, 42.62], [-9.94, 12.62, 42.63], [-0.95, 7.99, 42.54], [-3.63, 11.52, 41.25], [2.18, 8.81, 41.2], [-7.26, 16.07, 41.2], [-6.01, 11.59, 41.08], [-6.37, 13.87, 41.03], [-0.06, 9.42, 41.03], [-8.62, 13.45, 40.98], [-4.0, 13.75, 40.87], [-10.8, 11.35, 40.86], [3.09, 6.73, 40.81], [-10.54, 8.1, 39.52], [3.08, 10.05, 39.43], [-3.99, 10.22, 39.44], [1.79, 5.61, 39.31], [-6.56, 16.95, 39.21], [-9.7, 12.48, 39.21], [-8.62, 10.38, 39.12], [-5.98, 14.73, 38.98], [-3.62, 14.9, 38.99], [3.72, 7.88, 38.9], [-0.49, 9.26, 37.61], [-8.6, 13.6, 37.56], [-5.97, 11.2, 37.56], [-10.78, 11.5, 37.44], [-3.6, 11.08, 37.39], [2.66, 6.56, 37.39], [-3.96, 13.36, 37.34], [-12.14, 8.88, 37.22], [0.42, 7.18, 37.22], [-6.34, 13.43, 37.17], [3.53, 8.02, 35.88], [-9.46, 12.34, 35.79], [0.59, 10.04, 35.8], [-5.74, 15.05, 35.67], [-0.27, 5.75, 35.57], [-6.56, 10.23, 35.57], [2.05, 5.42, 35.47], [-4.28, 10.43, 35.34], [-6.79, 17.09, 35.35], [-7.22, 12.45, 35.26], [2.65, 7.06, 33.96], [-4.11, 13.29, 33.93], [-10.42, 11.57, 33.9], [0.26, 7.14, 33.82], [-0.08, 9.39, 33.76], [-6.36, 13.91, 33.76], [-11.74, 8.97, 33.67], [2.3, 9.32, 33.55], [-7.63, 15.86, 33.58], [-3.21, 11.19, 33.56], [-7.45, 12.6, 32.23], [-0.11, 5.58, 32.14], [2.23, 5.71, 32.25], [-1.27, 1.05, 31.93], [-9.74, 12.5, 31.87], [-6.53, 16.88, 31.85], [-5.49, 14.84, 31.83], [0.3, 10.29, 31.7], [-6.71, 10.48, 31.57], [0.54, 3.4, 31.54], [-6.95, 13.73, 30.39], [-11.74, 9.21, 29.69], [0.32, 6.77, 30.38], [4.79, 6.89, 30.5], [2.65, 6.61, 30.23], [-3.62, 11.02, 30.24], [2.17, 8.85, 30.18], [-9.11, 13.46, 30.04], [-5.63, 11.88, 30.11], [-0.09, 8.83, 30.11], [-4.31, 3.59, 46.74], [-3.11, 14.46, 46.53], [-7.23, 5.74, 46.67], [-4.7, 9.77, 46.49], [-0.19, 12.53, 46.36], [-3.4, 8.01, 46.35], [-2.18, 6.09, 46.44], [-9.09, 10.36, 46.15], [2.63, 10.53, 46.21], [-2.59, 12.44, 46.15], [-3.54, 4.82, 45.08], [-2.32, 9.1, 44.89], [-9.1, 6.72, 44.8], [-4.45, 7.02, 44.79], [-6.74, 6.63, 44.7], [-0.5, 2.07, 44.8], [-7.13, 8.89, 44.58], [-5.81, 4.45, 44.49], [-2.72, 2.7, 44.55], [-9.45, 9.01, 44.49], [0.38, 3.53, 43.17], [-3.15, 7.86, 43.04], [-2.55, 5.57, 43.1], [0.56, 10.58, 42.93], [2.88, 10.24, 42.85], [-3.41, 14.71, 42.83], [-4.23, 9.9, 42.78], [-7.42, 5.95, 42.62], [-0.51, 12.62, 42.63], [-10.38, 7.99, 42.54], [-0.49, 2.55, 41.25], [-7.25, 8.81, 41.2], [-4.12, 7.11, 41.2], [-2.87, 2.63, 41.08], [-3.23, 4.91, 41.03], [-9.49, 9.42, 41.03], [-5.48, 4.49, 40.98], [-0.86, 4.79, 40.87], [-1.37, 11.35, 40.86], [-6.34, 6.73, 40.81], [-1.12, 8.1, 39.52], [-6.35, 10.05, 39.43], [-0.84, 1.26, 39.44], [-7.64, 5.61, 39.31], [-3.41, 7.99, 39.21], [-0.27, 12.48, 39.21], [0.81, 10.38, 39.12], [-2.84, 5.76, 38.98], [-0.48, 5.93, 38.99], [-5.71, 7.88, 38.9], [-9.92, 9.26, 37.61], [-5.46, 4.64, 37.56], [-2.83, 2.24, 37.56], [-1.35, 11.5, 37.44], [-0.46, 2.12, 37.39], [-6.77, 6.56, 37.39], [-0.82, 4.4, 37.34], [-2.71, 8.88, 37.22], [-9.01, 7.18, 37.22], [-3.2, 4.47, 37.17], [-5.9, 8.02, 35.88], [-0.04, 12.34, 35.79], [-8.84, 10.04, 35.8], [-2.6, 6.08, 35.67], [-3.42, 14.71, 35.57], [2.87, 10.23, 35.57], [-7.38, 5.42, 35.47], [-1.13, 1.47, 35.34], [-3.65, 8.13, 35.35], [-4.08, 3.49, 35.26], [-6.76, 7.04, 33.97], [-0.97, 4.31, 33.92], [-0.99, 11.63, 33.87], [-9.15, 7.11, 33.86], [-9.48, 9.38, 33.72], [-3.25, 4.96, 33.75], [-2.33, 9.0, 33.74], [-7.14, 9.3, 33.51], [-4.51, 6.87, 33.64], [-0.04, 2.22, 33.55], [-4.44, 3.79, 32.16], [-3.27, 14.57, 32.17], [-7.15, 5.67, 32.2], [-4.51, 10.09, 32.03], [-0.35, 12.45, 31.87], [-3.4, 7.98, 31.88], [-2.35, 5.91, 31.85], [-9.14, 10.25, 31.58], [2.65, 10.41, 31.59], [-2.63, 12.39, 31.53], [-3.7, 4.88, 30.38], [-2.25, 9.22, 30.48], [-9.07, 7.14, 30.72], [-4.7, 6.92, 30.5], [-6.79, 6.69, 30.28], [-0.6, 2.16, 30.21], [-7.03, 8.94, 29.87], [-5.96, 4.54, 29.61], [-2.56, 2.99, 30.27], [-9.42, 8.98, 29.89]], "relaxed_positions_A": [[-11.08, 8.56, 7.02], [-3.61, 10.96, 7.86], [-3.58, 15.37, 7.93], [-5.01, 13.28, 7.17], [-7.8, 6.37, 9.55], [-6.2, 17.65, 9.5], [-6.25, 13.16, 9.54], [-1.53, 11.01, 9.71], [-4.71, 13.11, 11.76], [-3.14, 15.43, 11.84], [-3.14, 10.95, 11.84], [-11.0, 8.79, 11.91], [-1.57, 10.91, 14.0], [-6.29, 13.23, 14.08], [-6.29, 17.71, 14.08], [-7.86, 6.58, 14.15], [-11.0, 8.7, 16.24], [-3.14, 11.02, 16.32], [-3.14, 15.5, 16.32], [-4.71, 13.34, 16.39], [-7.86, 6.5, 18.48], [-6.29, 17.78, 18.56], [-6.29, 13.3, 18.56], [-1.57, 11.14, 18.63], [-4.71, 13.26, 20.72], [-3.14, 15.57, 20.8], [-3.14, 11.09, 20.8], [-11.0, 8.93, 20.87], [-1.6, 11.04, 22.99], [-6.27, 13.28, 23.03], [-6.24, 17.9, 23.08], [-7.76, 6.67, 23.04], [-10.97, 8.74, 25.27], [-3.15, 11.03, 25.35], [-3.07, 15.62, 25.12], [-4.66, 13.43, 25.33], [-8.32, 6.51, 27.52], [-6.78, 8.95, 27.63], [-6.78, 13.45, 26.9], [-1.56, 11.14, 27.72], [1.5, 8.56, 7.02], [-9.89, 10.96, 7.86], [2.7, 6.4, 7.93], [1.28, 4.32, 7.17], [-7.8, 15.33, 9.55], [0.08, 8.69, 9.5], [0.04, 4.2, 9.54], [-7.81, 11.01, 9.71], [1.57, 4.15, 11.76], [3.14, 6.47, 11.84], [-9.43, 10.95, 11.84], [1.57, 8.79, 11.91], [-7.86, 10.91, 14.0], [0.0, 4.26, 14.08], [0.0, 8.74, 14.08], [-7.86, 15.54, 14.15], [1.57, 8.7, 16.24], [-9.43, 11.02, 16.32], [3.14, 6.54, 16.32], [1.57, 4.38, 16.39], [-7.86, 15.46, 18.48], [0.0, 8.82, 18.56], [0.0, 4.34, 18.56], [-7.86, 11.14, 18.63], [1.57, 4.29, 20.72], [3.14, 6.61, 20.8], [-9.43, 11.09, 20.8], [1.57, 8.93, 20.87], [-7.86, 10.98, 22.95], [-0.05, 4.41, 23.0], [-0.06, 8.86, 22.96], [-7.71, 15.69, 22.98], [1.65, 8.79, 25.02], [-9.42, 11.07, 25.26], [3.35, 6.71, 25.11], [1.78, 4.57, 25.12], [4.45, 6.69, 27.51], [-6.2, 17.72, 27.7], [-0.22, 4.54, 26.75], [-8.15, 11.38, 27.73], [-4.79, 8.56, 7.02], [2.68, 10.96, 7.86], [-3.58, 6.4, 7.93], [-5.01, 4.32, 7.17], [-1.52, 6.37, 9.55], [-6.2, 8.69, 9.5], [0.04, 13.16, 9.54], [-1.53, 2.04, 9.71], [-4.71, 4.15, 11.76], [-3.14, 6.47, 11.84], [3.14, 10.95, 11.84], [-4.71, 8.79, 11.91], [-1.57, 1.94, 14.0], [0.0, 13.23, 14.08], [-6.29, 8.74, 14.08], [-1.57, 6.58, 14.15], [-4.71, 8.7, 16.24], [3.14, 11.02, 16.32], [-3.14, 6.54, 16.32], [-4.71, 4.38, 16.39], [-1.57, 6.5, 18.48], [-6.29, 8.82, 18.56], [0.0, 13.3, 18.56], [-1.57, 2.17, 18.63], [-4.71, 4.29, 20.72], [-3.14, 6.61, 20.8], [3.14, 11.09, 20.8], [-4.71, 8.93, 20.87], [-1.62, 2.08, 22.97], [0.08, 13.31, 23.14], [-6.23, 8.86, 23.12], [-1.65, 6.71, 23.16], [-4.81, 8.78, 25.45], [3.05, 11.21, 25.28], [-3.18, 6.65, 25.4], [-4.81, 4.54, 25.61], [-1.76, 6.45, 27.7], [-0.43, 8.74, 26.79], [-0.23, 13.43, 27.81], [-1.28, 2.25, 27.23], [-7.46, 12.56, 46.72], [0.03, 5.5, 46.51], [2.2, 5.75, 46.65], [4.73, 9.77, 46.47], [-9.62, 12.54, 46.34], [-6.55, 16.98, 46.33], [-5.33, 15.06, 46.42], [0.34, 10.37, 46.13], [-6.81, 10.53, 46.19], [0.55, 3.49, 46.13], [-6.68, 13.79, 45.05], [-11.75, 9.11, 44.87], [0.33, 6.72, 44.78], [-7.6, 15.99, 44.77], [2.68, 6.64, 44.68], [-3.65, 11.04, 44.78], [2.3, 8.89, 44.56], [-8.96, 13.41, 44.47], [-5.87, 11.67, 44.53], [-0.02, 9.01, 44.47], [-2.77, 12.49, 43.15], [-6.3, 16.82, 43.02], [-5.69, 14.53, 43.08], [-8.88, 10.59, 42.91], [-6.55, 10.24, 42.83], [-0.27, 5.75, 42.81], [-1.09, 0.94, 42.76], [2.01, 5.96, 42.6], [-9.94, 12.62, 42.61], [-0.96, 8.0, 42.52], [-3.64, 11.52, 41.23], [2.18, 8.82, 41.18], [-7.27, 16.07, 41.18], [-6.02, 11.59, 41.06], [-6.37, 13.87, 41.01], [-0.06, 9.43, 41.01], [-8.62, 13.45, 40.96], [-4.01, 13.75, 40.85], [-10.81, 11.35, 40.84], [3.08, 6.73, 40.79], [-10.55, 8.11, 39.5], [3.07, 10.05, 39.41], [-3.99, 10.23, 39.42], [1.78, 5.61, 39.29], [-6.56, 16.96, 39.19], [-9.71, 12.48, 39.19], [-8.62, 10.39, 39.1], [-5.99, 14.73, 38.96], [-3.62, 14.9, 38.97], [3.71, 7.89, 38.88], [-0.49, 9.27, 37.59], [-8.6, 13.6, 37.54], [-5.97, 11.2, 37.54], [-10.78, 11.5, 37.42], [-3.61, 11.08, 37.37], [2.66, 6.57, 37.37], [-3.96, 13.36, 37.32], [-12.14, 8.88, 37.2], [0.41, 7.18, 37.2], [-6.35, 13.43, 37.15], [3.53, 8.02, 35.86], [-9.47, 12.34, 35.77], [0.59, 10.04, 35.78], [-5.75, 15.05, 35.65], [-0.28, 5.76, 35.55], [-6.56, 10.24, 35.55], [2.05, 5.42, 35.45], [-4.28, 10.43, 35.32], [-6.8, 17.09, 35.33], [-7.22, 12.45, 35.24], [2.64, 7.07, 33.95], [-4.12, 13.29, 33.92], [-10.43, 11.57, 33.9], [0.25, 7.14, 33.8], [-0.08, 9.4, 33.75], [-6.35, 13.91, 33.75], [-11.74, 8.97, 33.68], [2.3, 9.31, 33.55], [-7.63, 15.85, 33.57], [-3.21, 11.19, 33.55], [-7.45, 12.59, 32.22], [-0.11, 5.58, 32.14], [2.23, 5.71, 32.25], [-1.26, 1.05, 31.95], [-9.75, 12.51, 31.88], [-6.53, 16.87, 31.86], [-5.48, 14.84, 31.84], [0.32, 10.29, 31.7], [-6.72, 10.47, 31.56], [0.54, 3.4, 31.55], [-6.94, 13.73, 30.41], [-11.75, 9.21, 29.7], [0.32, 6.79, 30.38], [4.79, 6.89, 30.51], [2.65, 6.6, 30.24], [-3.63, 11.02, 30.23], [2.19, 8.86, 30.2], [-9.1, 13.46, 30.05], [-5.65, 11.87, 30.1], [-0.08, 8.85, 30.1], [-4.32, 3.6, 46.72], [-3.12, 14.47, 46.51], [-7.23, 5.75, 46.65], [-4.7, 9.77, 46.47], [-0.19, 12.54, 46.34], [-3.41, 8.02, 46.33], [-2.19, 6.09, 46.42], [-9.09, 10.37, 46.13], [2.62, 10.53, 46.19], [-2.59, 12.45, 46.13], [-3.54, 4.83, 45.05], [-2.33, 9.11, 44.87], [-9.1, 6.72, 44.78], [-4.46, 7.02, 44.77], [-6.75, 6.64, 44.68], [-0.5, 2.08, 44.78], [-7.13, 8.89, 44.56], [-5.81, 4.45, 44.47], [-2.73, 2.7, 44.53], [-9.45, 9.01, 44.47], [0.37, 3.53, 43.15], [-3.16, 7.86, 43.02], [-2.55, 5.57, 43.08], [0.55, 10.59, 42.91], [2.88, 10.24, 42.83], [-3.42, 14.71, 42.81], [-4.23, 9.9, 42.76], [-7.42, 5.96, 42.6], [-0.51, 12.62, 42.61], [-10.39, 8.0, 42.52], [-0.49, 2.56, 41.23], [-7.25, 8.82, 41.18], [-4.13, 7.11, 41.18], [-2.87, 2.63, 41.06], [-3.23, 4.91, 41.01], [-9.49, 9.43, 41.01], [-5.48, 4.49, 40.96], [-0.87, 4.79, 40.85], [-1.38, 11.35, 40.84], [-6.35, 6.73, 40.79], [-1.12, 8.11, 39.5], [-6.36, 10.05, 39.41], [-0.85, 1.26, 39.42], [-7.64, 5.61, 39.29], [-3.42, 8.0, 39.19], [-0.28, 12.48, 39.19], [0.81, 10.39, 39.1], [-2.85, 5.77, 38.96], [-0.48, 5.94, 38.97], [-5.72, 7.89, 38.88], [-9.92, 9.27, 37.59], [-5.46, 4.64, 37.54], [-2.83, 2.24, 37.54], [-1.36, 11.5, 37.42], [-0.47, 2.12, 37.37], [-6.77, 6.57, 37.37], [-0.82, 4.4, 37.32], [-2.71, 8.88, 37.2], [-9.02, 7.18, 37.2], [-3.2, 4.47, 37.15], [-5.9, 8.02, 35.86], [-0.04, 12.34, 35.77], [-8.84, 10.04, 35.78], [-2.6, 6.09, 35.65], [-3.42, 14.72, 35.55], [2.87, 10.24, 35.55], [-7.38, 5.42, 35.45], [-1.14, 1.47, 35.32], [-3.65, 8.13, 35.33], [-4.08, 3.49, 35.24], [-6.77, 7.04, 33.97], [-0.98, 4.32, 33.91], [-1.0, 11.63, 33.85], [-9.15, 7.11, 33.84], [-9.48, 9.38, 33.71], [-3.24, 4.97, 33.75], [-2.33, 9.01, 33.74], [-7.14, 9.29, 33.5], [-4.52, 6.86, 33.63], [-0.04, 2.22, 33.55], [-4.45, 3.8, 32.15], [-3.26, 14.57, 32.17], [-7.16, 5.67, 32.19], [-4.51, 10.09, 32.02], [-0.36, 12.45, 31.87], [-3.39, 7.98, 31.88], [-2.35, 5.92, 31.85], [-9.14, 10.26, 31.59], [2.65, 10.42, 31.6], [-2.64, 12.39, 31.52], [-3.71, 4.87, 30.4], [-2.24, 9.23, 30.5], [-9.07, 7.17, 30.75], [-4.69, 6.93, 30.51], [-6.79, 6.69, 30.3], [-0.59, 2.16, 30.24], [-7.05, 8.94, 29.88], [-5.96, 4.56, 29.61], [-2.55, 2.99, 30.32], [-9.45, 9.0, 29.9]], "largest_force_eV_per_A": 0.054}, "notes_on_the_results": {"warnings": ["r²SCAN inverts InGaSb₂'s bands, at least with spin–orbit coupling, so its shifts are those of its p and s levels at Γ, which were told apart once beforehand. Its edges are less sure for that.", "In the slab of Dy₂O₃, the elements' potentials have shifted from the bulk's by amounts that differ by 0.29 eV, and their mean places its edges."]}, "run_times": ["structure search with the learned potential PET-MAD and D3 (320 atoms): 1,084 s on 16 vCPUs (AMD EPYC).", "r²SCAN+rVV10 potentials and edges of a bulk crystal in our DFT code, 2 runs (4 to 40 atoms): 4 to 9 s each on 16 vCPUs (AMD EPYC).", "HSE06 band edges of a bulk crystal in our DFT code (4 atoms): 6 s on 16 vCPUs (AMD EPYC).", "HSE06 band edges of a bulk crystal in our DFT code (40 atoms): 116 s on 60 vCPUs (AMD EPYC).", "r²SCAN+rVV10 relaxation of a slab in our DFT code, 3 runs (320 atoms): 686 to 3,697 s each on 60 vCPUs (AMD EPYC, Intel Xeon).", "r²SCAN+rVV10 single point of a slab in our DFT code, 2 runs (320 atoms): 525 to 1,003 s each on 60 vCPUs (AMD EPYC, Intel Xeon).", "r²SCAN+rVV10 relaxation of a slab in our DFT code, 3 runs (120 to 200 atoms): 313 to 544 s each on 16 vCPUs (AMD EPYC, Intel Xeon).", "r²SCAN+rVV10 single point of a slab in our DFT code, 3 runs (120 to 200 atoms): 103 to 163 s each on 16 vCPUs (AMD EPYC)."]}